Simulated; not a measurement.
{"formula": "TlRu2(P2O7)2", "space_group": "P-1", "property": "Bader charges", "method": {"name": "r²SCAN, with Bader's analysis of the density", "program": "our DFT code", "known_error": "In our tests on over 100 crystals, our DFT code's and VASP's mean charges of an element differed by 0.01 e in the median, and by about 0.3 e at most, in perchlorates, where our DFT code's match a calculation with all the electrons."}, "notes": ["Sites are numbered by element in the order of the structure's list, and are given only where an element's atoms differ by 0.05 e or more.", "A Bader charge is not an oxidation state: in a salt it's usually smaller, and in an alloy it also counts how the atoms share the space.", "Our own script averages the atoms' charges, and gives any maximum of the density on a bond between two like atoms of a non-metal or metalloid to those atoms.", "The values leave out spin–orbit coupling.", "The remaining notes are on the crystal's structure and ground state.", "The ground state's band edges weren't searched for again with spin–orbit coupling, so its gap with that may be too wide. The ground state's two gaps alone don't show whether spin–orbit coupling has inverted the bands.", "The magnetic orders were compared without spin–orbit coupling, which is strong on Ru, and can change which is lowest.", "r²SCAN can choose the wrong magnetic order, or give one to a crystal that really has none."], "caution": "The crystal's structure or ground state is in some doubt; see the notes after the results.", "structure": {"cell": {"a": 4.814, "b": 7.267, "c": 7.903, "alpha": 91.07, "beta": 92.34, "gamma": 105.42}, "sites": [["Tl", "1a", 0, 0, 0], ["Ru", "1b", 0, 0, 0.5], ["Ru", "1e", 0.5, 0.5, 0], ["P", "2i", 0.0272, 0.618, 0.751], ["P", "2i", 0.383, 0.7553, 0.3098], ["O", "2i", 0.0963, 0.8022, 0.6604], ["O", "2i", 0.1227, 0.3653, 0.0828], ["O", "2i", 0.1898, 0.5485, 0.3609], ["O", "2i", 0.1981, 0.8963, 0.3137], ["O", "2i", 0.3021, 0.5568, 0.7901], ["O", "2i", 0.3647, 0.2028, 0.5633], ["O", "2i", 0.4636, 0.7384, 0.1236]], "relaxed_in": "r²SCAN", "starting_structure": "a guess, made by putting other elements into another crystal's structure, and relaxing or resizing it with learned potentials"}, "values": {"mean_charges_e": {"Tl": 0.87, "Ru": 1.89, "P": 3.88, "O": -1.44}, "charges_of_unlike_sites_e": {"Ru1": 1.82, "Ru2": 1.97, "O1": -1.46, "O2": -1.4, "O3": -1.59, "O4": -1.43, "O5": -1.39, "O6": -1.42, "O7": -1.4}, "mean_basin_volumes_Å3": {"Tl": 27.8, "Ru": 11.3, "P": 2.8, "O": 14.6}}, "ground_state": {"method": "r²SCAN", "program": "our DFT code", "energy_above_hull_meV_per_atom": 0, "magnetic_order": "antiferromagnetic", "kind_of_order_is_decided_in_this_method": false}, "notes_on_the_results": {"notes": ["The remaining notes are on the crystal's structure and ground state.", "Without a U, the gap in r²SCAN of a compound with moments on an open d shell can be several times too narrow."]}, "run_times": {"this_property": ["Our DFT code, r²SCAN single point with Bader charges (42 atoms, 180 k-points, spin-polarised): 4.3 min on 16 vCPUs (Intel Xeon)."]}}